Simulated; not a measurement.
{"material": "I4/mmm Pt₂Si(100) on I4/mmm Ba₂ZnN₂(001)", "family": "metals on semiconductors and insulators", "design": {"substrate": "Ba2ZnN2", "film": "Pt2Si", "fit": 1}, "method": "One abrupt interface between two stoichiometric slabs in vacuum, at 0 K, with the film strained to the substrate. Indices are on the axes of each space group's standard setting. Each crystal was relaxed beforehand in r²SCAN+rVV10 in VASP. The learned potential PET-MAD ranked its faces and endings, and with D3 chose the arrangement, and but for magnetic metals and some other magnets set the film's thinning and inner displacements and each slab's far face, which DFT holds as they are. r²SCAN+rVV10 in our DFT code (PAW, 480 eV, dipole correction) relaxed up to 6 Å on each side of the interface, and the same atoms of each slab alone, for up to three pairs of endings. The values are those of the pair with the highest work of separation less the cost of its two cuts, which is the potential's less what the bare slabs gain in DFT. Band edges are those of the unstrained bulk crystals in HSE06, plus any spin–orbit shift from r²SCAN in VASP, lined up by the atoms' potentials in each slab's middle, and followed to the interface along any field there.", "check_against_measurements": {"summary": "The barriers were compared with published measurements on 249 pairs, whatever face was measured and with a pair's two barriers related by its measured gap, and were 0.45 eV off for electrons and 0.53 for holes (root mean square), with the largest misses on wide gaps. Their differences between two substrates under one metal beat predicting none, though for electrons only narrowly without the gaps of over 5 eV, but those between two metals on one substrate didn't: they were 0.44 eV off against 0.38, though 70% of those measured at 0.2 eV or more had the right sign. The works were compared with those of 62 pairs, mostly from liquid drops on ceramics or glass and then raised by 28% (the median by which the solid metals' calculated surface energies exceed their liquids' measured surface tensions), and were 0.76 J/m² too high on average, most of all on nitrides, SiC and diamond, and their differences were worse than predicting none (1.04 against 0.54 J/m²). The dipole is unchecked. Where two metals' barriers were calculated to differ by 0.65 eV or more, the measured difference was typically a third of that, so a ranking of metals is the calculation's, and may not hold in real contacts. The 25 electron barriers that were calculated at 0.6 eV or less, with 1.5 eV or more for holes, were 0.5 eV too low on average. About a fifth of the library was added after this comparison: most of its magnets, ordered alloys and semimetals, every crystal of over 24 atoms, and those with Pr, Nd or a noble gas. Eleven electron barriers with those metals, seven of them Cr's, were then 0.77 eV off, or 0.43 without Cr on BN, which was 2.2 eV too low. Three more were stopped unfinished.", "properties": {"electron barrier": {"bar": "missed, with an error in a change of substrate of 0.63 eV, against a bar of 0.40 and 1.31 for predicting no change", "least_change_taken_as_resolved": "0.65 eV"}, "hole barrier": {"bar": "missed, with an error in a change of substrate of 0.80 eV, against a bar of 0.40 and 1.71 for predicting no change", "least_change_taken_as_resolved": "0.8 eV"}}, "failed": {"a barrier's change between two metals on one substrate": "an error of 0.44 eV, against a bar of 0.40 and 0.38 for predicting no change", "work of separation": "an error in a change of 1.04 J/m², against a bar of 0.45 and 0.54 for predicting no change"}}, "known_limit": "Against measurements of liquid metals on crystals with a gap, this method's works of separation did worse than predicting no change. They are those of ideal, clean faces, and can be many times the measured ones, above all on diamond, SiC and nitrides. Our DFT code often warns that a k-mesh, which is shifted off Γ, lacks the crystal's symmetry. For 107 bulk crystals with that warning, the HSE06 gaps were within 0.1 eV of VASP's. Its effect on the slabs is untested.", "warnings": ["Nothing tests how far the two crystals would react in time, or whether this interface could be grown. Other faces, endings or oxygen contents can give very different values."], "caution": "Some of these results are doubtful; see the notes after them.", "substrate": {"formula": "Ba2ZnN2", "space_group": "I4/mmm", "lattice_lengths_A": [4.146, 4.146, 12.914], "face": "(001)", "cells_in_the_ending": 1, "outer_planes_before_relaxing": "BaN, Zn at 2.0 Å", "on_the_relaxed_bare_face": "each element's outermost atom lies at a depth of 0.0 Å for Ba, 0.3 Å for N and 2.1 Å for Zn", "hse06_gap_eV": 1.18, "r2scan_rvv10_gap_without_spin_orbit_coupling_eV": 0.67, "spin_orbit_coupling_included": true, "bare_ionisation_energy_eV": 1.95, "bare_electron_affinity_eV": 0.76}, "film": {"formula": "Pt2Si", "space_group": "I4/mmm", "lattice_lengths_A": [3.938, 3.938, 5.954], "face": "(100)", "cells_in_the_ending": 1, "outer_planes_before_relaxing": "Pt₂Si, Pt₂Si at 2.0 Å", "on_the_relaxed_bare_face": "each element's outermost atom lies at a depth of 0.0 Å for Si and 0.1 Å for Pt", "note": "The lattice lengths are the unstrained crystal's, and the bare levels the strained film's.", "bare_work_function_eV": 5.35}, "fit": "3 cells of Pt₂Si(100) on 4 of Ba₂ZnN₂(001), with [001] along [1-10], in 68.7 Å² and 134 atoms; the film is strained by −0.7% and −1.5% in the plane and +1.6% along its normal", "values": {"electron_barrier_eV": 0.97, "hole_barrier_eV": 0.21, "work_of_separation_J_per_m2": 1.14, "shortest_distance_across_A": 3.28, "interface_dipole_eV": 3.62}, "standard_errors": {"electron_barrier_eV": 0.2, "hole_barrier_eV": 0.2, "interface_dipole_eV": 0.2}, "definitions": {"electron_barrier_eV": "The substrate's conduction edge less the Fermi level.", "hole_barrier_eV": "The Fermi level less the substrate's valence edge.", "work_of_separation_J_per_m2": "The energy to part the interface into two relaxed slabs, with the film still strained.", "shortest_distance_across_A": "The shortest distance between an atom of the substrate and one of the film.", "interface_dipole_eV": "How far joining raises the film's levels against the substrate's, from where a common vacuum level puts them.", "standard_errors": "Rough allowances for tied endings, a field in a slab, charge in r²SCAN's bands or a semimetal's gap on the k-mesh. They aren't statistical, and leave out the method's own error."}, "search": ["the learned potential PET-MAD, with D3's dispersion, relaxed 32 placings, and has a work of separation of 1.08 J/m² for this one", "Ba₂ZnN₂ ends, before relaxing and in one cell of its face, in BaN, Zn at 2.0 Å", "Pt₂Si ends, before relaxing and in one cell of its face, in Pt₂Si, Pt₂Si at 2.0 Å"], "other_endings": [], "bonding": "shortest distance across 3.28 Å (Si–Ba, the film's atom first); contacts within 1.17 times their covalent radii and 0.7 Å of both atoms' shortest: Si–Ba 4.4 per nm² at 3.28–3.81 Å, Pt–Ba 11.6 per nm² at 3.44–3.93 Å", "structure": {"cell_A": [[4.146, 4.146, 0.0], [-8.292, 8.292, 0.0], [0.0, 0.0, 50.4]], "symbols": "Ba N Zn N Ba Ba N Zn N Ba Ba N Zn N Ba Ba N Zn N Ba Ba N Zn N Ba Ba N Zn N Ba Ba N Zn N Ba Ba N Zn N Ba Ba N Zn N Ba Ba N Zn N Ba Ba N Zn N Ba Ba N Zn N Ba Ba N Zn N Ba Ba N Zn N Ba Ba N Zn N Ba Ba N Zn N Ba Pt Pt Si Pt Pt Si Pt Pt Si Pt Pt Si Pt Pt Si Pt Pt Si Pt Pt Si Pt Pt Si Pt Pt Si Pt Pt Si Pt Pt Si Pt Pt Si Pt Pt Si Pt Pt Si Pt Pt Si Pt Pt Si Pt Pt Si Pt Pt Si", "substrate_atoms": 80, "positions_from_the_learned_potential_A": [[-4.14, 4.14, 6.79], [-2.06, 6.22, 7.18], [-2.07, 6.22, 8.98], [-2.08, 6.22, 10.8], [-0.0, 8.29, 10.94], [-2.07, 6.22, 13.37], [-0.0, 8.29, 13.56], [-4.15, 4.15, 15.38], [-4.15, 4.15, 17.2], [-2.07, 6.22, 17.39], [-4.15, 4.15, 19.83], [-2.07, 6.22, 20.01], [-2.07, 6.22, 21.84], [-2.07, 6.22, 23.66], [-0.0, 8.29, 23.84], [-2.08, 6.25, 26.37], [-0.01, 8.16, 26.38], [-4.13, 4.32, 28.17], [-4.04, 4.85, 29.87], [-1.96, 6.27, 30.77], [-4.14, 8.29, 6.79], [-6.21, 6.22, 7.18], [-6.22, 6.22, 8.98], [-6.22, 6.22, 10.8], [-4.15, 8.29, 10.94], [-6.22, 6.22, 13.37], [-4.15, 8.29, 13.56], [-4.15, 8.29, 15.38], [-4.15, 8.29, 17.2], [-2.07, 10.36, 17.39], [-4.15, 8.29, 19.83], [-2.07, 10.36, 20.01], [-2.07, 10.36, 21.84], [-2.07, 10.36, 23.66], [-4.15, 8.29, 23.84], [-6.22, 6.24, 26.32], [-4.16, 8.13, 26.37], [-4.16, 8.52, 28.15], [-4.19, 9.23, 29.77], [-6.2, 6.44, 30.41], [-8.28, 8.29, 6.79], [-6.21, 10.36, 7.18], [-6.22, 10.36, 8.98], [2.07, 2.08, 10.8], [4.14, 4.14, 10.94], [2.07, 2.07, 13.37], [4.15, 4.15, 13.56], [0.0, 0.0, 15.38], [0.0, 0.0, 17.2], [2.07, 2.07, 17.39], [0.0, 0.0, 19.83], [2.07, 2.07, 20.01], [2.07, 2.07, 21.84], [2.07, 2.07, 23.66], [4.15, 4.15, 23.84], [2.08, 2.1, 26.36], [-4.15, 12.3, 26.37], [0.0, 0.19, 28.17], [0.0, 0.82, 29.83], [2.01, 2.39, 30.65], [0.01, 4.14, 6.79], [-2.06, 2.07, 7.18], [-2.07, 2.07, 8.98], [-2.08, 2.08, 10.8], [-0.0, 4.14, 10.94], [-2.07, 2.07, 13.37], [-0.0, 4.15, 13.56], [0.0, 4.15, 15.38], [0.0, 4.15, 17.2], [2.07, 6.22, 17.39], [0.0, 4.15, 19.83], [2.07, 6.22, 20.01], [-2.07, 2.07, 21.84], [-2.07, 2.07, 23.66], [-0.0, 4.15, 23.84], [-2.07, 2.1, 26.31], [-0.01, 4.02, 26.37], [0.02, 4.3, 28.17], [0.03, 4.81, 29.87], [-2.07, 2.35, 30.34], [0.24, 2.09, 43.53], [2.23, 4.08, 43.53], [-0.14, 4.47, 43.61], [0.89, 5.51, 41.55], [-1.18, 3.43, 41.55], [-0.84, 1.01, 41.67], [0.19, 2.04, 39.58], [2.28, 4.13, 39.58], [-0.15, 4.47, 39.59], [0.87, 5.49, 37.59], [-1.17, 3.45, 37.59], [-0.84, 1.02, 37.58], [0.19, 2.06, 35.61], [2.26, 4.13, 35.61], [-0.14, 4.47, 35.47], [0.93, 5.55, 33.56], [-1.23, 3.39, 33.57], [-0.83, 1.02, 33.54], [-2.52, 4.86, 43.53], [-0.53, 6.85, 43.53], [-2.91, 7.23, 43.61], [-1.87, 8.27, 41.55], [-3.95, 6.19, 41.55], [-3.6, 3.78, 41.67], [-2.58, 4.8, 39.58], [-0.48, 6.9, 39.58], [-2.91, 7.23, 39.59], [-1.88, 8.25, 37.6], [-3.93, 6.2, 37.6], [-3.59, 3.77, 37.58], [-2.56, 4.81, 35.61], [-0.48, 6.88, 35.61], [-2.9, 7.23, 35.5], [-1.82, 8.32, 33.62], [-3.98, 6.15, 33.62], [-3.6, 3.78, 33.54], [-5.28, 7.62, 43.53], [-3.3, 9.61, 43.53], [-5.67, 10.0, 43.61], [-4.63, 11.04, 41.55], [-6.71, 8.96, 41.55], [-6.36, 6.54, 41.67], [-5.34, 7.57, 39.58], [-3.25, 9.66, 39.58], [-5.67, 10.0, 39.59], [-4.66, 11.03, 37.6], [-6.71, 8.98, 37.6], [-6.36, 6.54, 37.6], [-5.31, 7.59, 35.66], [-3.27, 9.64, 35.66], [-5.68, 10.01, 35.5], [-4.58, 11.08, 33.63], [-6.75, 8.92, 33.63], [-6.36, 6.55, 33.71]], "relaxed_positions_A": [[-4.14, 4.14, 6.79], [-2.06, 6.22, 7.18], [-2.07, 6.22, 8.98], [-2.08, 6.22, 10.8], [-0.0, 8.29, 10.94], [-2.07, 6.22, 13.37], [0.0, 8.29, 13.56], [-4.15, 4.15, 15.38], [-4.15, 4.15, 17.2], [-2.07, 6.22, 17.39], [-4.15, 4.15, 19.83], [-2.07, 6.22, 20.01], [-2.07, 6.22, 21.84], [-2.07, 6.22, 23.66], [0.0, 8.29, 23.84], [-2.07, 6.25, 26.39], [-0.0, 8.2, 26.4], [-4.13, 4.29, 28.21], [-4.03, 4.71, 29.93], [-1.99, 6.29, 30.82], [-4.14, 8.29, 6.79], [-6.21, 6.22, 7.18], [-6.22, 6.22, 8.98], [-6.22, 6.22, 10.8], [-4.15, 8.29, 10.94], [-6.22, 6.22, 13.37], [-4.15, 8.29, 13.56], [-4.15, 8.29, 15.38], [-4.15, 8.29, 17.2], [-2.07, 10.36, 17.39], [-4.15, 8.29, 19.83], [-2.07, 10.36, 20.01], [-2.07, 10.36, 21.84], [-2.07, 10.36, 23.66], [-4.15, 8.29, 23.84], [-6.21, 6.25, 26.31], [-4.16, 8.19, 26.4], [-4.14, 8.47, 28.21], [-4.17, 9.01, 29.9], [-6.19, 6.41, 30.43], [-8.28, 8.29, 6.79], [-6.21, 10.36, 7.18], [-6.22, 10.36, 8.98], [2.07, 2.08, 10.8], [4.14, 4.14, 10.94], [2.07, 2.07, 13.37], [4.15, 4.15, 13.56], [0.0, 0.0, 15.38], [0.0, 0.0, 17.2], [2.07, 2.07, 17.39], [0.0, 0.0, 19.83], [2.07, 2.07, 20.01], [2.07, 2.07, 21.84], [2.07, 2.07, 23.66], [4.15, 4.15, 23.84], [2.08, 2.1, 26.38], [-4.14, 12.34, 26.39], [-0.0, 0.17, 28.2], [-0.0, 0.67, 29.9], [2.03, 2.33, 30.71], [0.01, 4.14, 6.79], [-2.06, 2.07, 7.18], [-2.07, 2.07, 8.98], [-2.08, 2.08, 10.8], [-0.0, 4.14, 10.94], [-2.07, 2.07, 13.37], [0.0, 4.15, 13.56], [0.0, 4.15, 15.38], [0.0, 4.15, 17.2], [2.07, 6.22, 17.39], [0.0, 4.15, 19.83], [2.07, 6.22, 20.01], [-2.07, 2.07, 21.84], [-2.07, 2.07, 23.66], [0.0, 4.15, 23.84], [-2.08, 2.1, 26.31], [0.0, 4.06, 26.41], [0.01, 4.27, 28.22], [-0.0, 4.72, 29.94], [-2.09, 2.34, 30.36], [0.25, 2.1, 43.56], [2.24, 4.09, 43.56], [-0.14, 4.48, 43.64], [0.9, 5.52, 41.58], [-1.18, 3.44, 41.58], [-0.83, 1.03, 41.7], [0.19, 2.05, 39.61], [2.29, 4.14, 39.61], [-0.14, 4.48, 39.62], [0.88, 5.5, 37.6], [-1.17, 3.45, 37.61], [-0.84, 1.03, 37.6], [0.2, 2.07, 35.63], [2.27, 4.14, 35.63], [-0.14, 4.48, 35.51], [0.96, 5.58, 33.63], [-1.25, 3.38, 33.63], [-0.82, 1.02, 33.56], [-2.52, 4.87, 43.56], [-0.53, 6.86, 43.56], [-2.9, 7.25, 43.64], [-1.87, 8.28, 41.58], [-3.94, 6.2, 41.58], [-3.6, 3.79, 41.7], [-2.57, 4.81, 39.61], [-0.48, 6.91, 39.61], [-2.91, 7.24, 39.62], [-1.87, 8.26, 37.61], [-3.93, 6.21, 37.61], [-3.59, 3.78, 37.6], [-2.55, 4.82, 35.62], [-0.48, 6.89, 35.62], [-2.89, 7.23, 35.54], [-1.81, 8.34, 33.66], [-4.0, 6.15, 33.67], [-3.6, 3.8, 33.53], [-5.28, 7.63, 43.56], [-3.29, 9.62, 43.56], [-5.67, 10.01, 43.64], [-4.63, 11.05, 41.58], [-6.71, 8.97, 41.58], [-6.36, 6.55, 41.7], [-5.34, 7.58, 39.61], [-3.24, 9.67, 39.61], [-5.67, 10.01, 39.62], [-4.65, 11.04, 37.61], [-6.71, 8.99, 37.61], [-6.36, 6.55, 37.62], [-5.31, 7.6, 35.67], [-3.27, 9.65, 35.67], [-5.68, 10.02, 35.54], [-4.57, 11.1, 33.67], [-6.76, 8.91, 33.67], [-6.36, 6.56, 33.71]], "largest_force_eV_per_A": 0.066}, "notes_on_the_results": {"warnings": ["Alone, the slab of Ba₂ZnN₂ has states deep in its gap, as a face that isn't fully reconstructed does. Its bare levels, the dipole and the work may therefore be far from a real surface's, and so may the line-up where the crystals hardly bond.", "The Fermi level has reached r²SCAN's own valence band, whose carriers hold it back, so the barriers are less sure. The edges are read just behind the relaxed atoms."]}, "run_times": ["structure search with the learned potential PET-MAD and D3 (134 atoms): 308 s on 16 vCPUs (AMD EPYC).", "r²SCAN+rVV10 potentials and edges of a bulk crystal in our DFT code (5 atoms): 5 s on 16 vCPUs (AMD EPYC).", "HSE06 band edges of a bulk crystal in our DFT code (5 atoms): 9 s on 16 vCPUs (Intel Xeon).", "r²SCAN+rVV10 relaxation of a slab in our DFT code, 2 runs (80 to 134 atoms): 537 to 3,580 s each on 16 vCPUs (AMD EPYC).", "r²SCAN+rVV10 single point of a slab in our DFT code (134 atoms): 1,505 s on 60 vCPUs (Intel Xeon).", "r²SCAN+rVV10 single point of a slab in our DFT code (80 atoms): 702 s on 16 vCPUs (AMD EPYC).", "r²SCAN+rVV10 relaxation of a slab in our DFT code (54 atoms): 63 s on 16 vCPUs (AMD EPYC).", "r²SCAN+rVV10 single point of a slab in our DFT code (54 atoms): 85 s on 16 vCPUs (Intel Xeon)."]}